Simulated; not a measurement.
{"formula": "Ca2Ni7InP3", "space_group": "I-4m2", "property": "orbital make-up of the electronic states", "method": {"name": "r²SCAN, with Löwdin's projections of the states", "program": "our DFT code", "known_error": "In our tests on 61 crystals, our DFT code and VASP agreed within 0.05 eV on a centre and 1 point on a share nine times in ten, but another choice of orbitals often changes a share by 10 to 60% of itself, and typically moves a centre by 0.1 eV, or by 0.3 for an early metal's d and 0.7 for a metal's p."}, "notes": ["Our DFT code projects the states on free atoms' orbitals, made orthogonal by Löwdin's method, and our own script averages over energy, so counts and shares are approximate.", "A shell's centre is the mean energy of the middle 80% of its filled states, over all its element's atoms, and its marks are the means around their 10% and 90% points. Its count includes its share of the bonds, so a formally empty shell has one too.", "Energies are from the Fermi level, and states are counted down to −12 eV, or −17 for In 5s, In 5p and P 3p. A shell may have gaps between its marks, so its centre is a mean and needn't be a level. Weight in a distant band can pull a mark far out, and the centre too.", "Densities of states are of both spins, and are converged to about 5%, except beside narrow peaks and in dips. Those at the Fermi level are averaged over about 0.1 eV, so beside a steep edge they take in its tail.", "The rest of the states lies in shells that aren't named, such as most elements' outer s, or in no orbital, as between the atoms. Most metals' empty p shells aren't projected on, so their neighbours' counts and shares take in part of that weight.", "The empty d shell of Ca is projected on for the shares, and not for the counts.", "The d shell of Ca is wide enough to take in part of the neighbours' states, so its weight at the Fermi level can be too high.", "These states are calculated without spin–orbit coupling, which would split In 5p."], "caution": "The crystal's structure or ground state is in some doubt; see the notes after the results.", "structure": {"cell": {"a": 3.884, "c": 24.498}, "sites": [["Ca", "4e", 0, 0, 0.3365], ["Ni", "2a", 0, 0, 0], ["Ni", "4e", 0, 0, 0.2095], ["Ni", "4f", 0, 0.5, 0.0707], ["Ni", "4f", 0, 0.5, 0.5714], ["In", "2b", 0, 0, 0.5], ["P", "2c", 0, 0.5, 0.25], ["P", "4e", 0, 0, 0.1181]], "relaxed_in": "r²SCAN", "starting_structure": "a guess, made by putting other elements into a structure that a learned potential had relaxed, and scaling its cell"}, "values": {"filled_shells": {"Ni 3d": {"electrons_per_atom": 8.9, "centre_eV": -1.92, "lower_mark_eV": -3.7, "upper_mark_eV": -0.8}, "In 5s": {"electrons_per_atom": 1.3, "centre_eV": -6.88, "lower_mark_eV": -8.6, "upper_mark_eV": -2.7}, "In 5p": {"electrons_per_atom": 2.6, "centre_eV": -3.84, "lower_mark_eV": -6.7, "upper_mark_eV": -1.7}, "P 3p": {"electrons_per_atom": 4.2, "centre_eV": -4.25, "lower_mark_eV": -5.9, "upper_mark_eV": -1.0}}, "states_at_the_fermi_level_per_eV_per_atom": 0.53, "mean_states_per_eV_per_atom_in_ranges_from_the_fermi_level": {"−1.5 to 0 eV": 1.26, "−0.3 to 0 eV": 0.55, "0 to 0.3 eV": 0.48, "0 to 1.5 eV": 0.38}, "shares_at_the_fermi_level_percent": {"Ni 3d": 67, "P 3p": 16, "Ca 3d": 5, "In 5p": 4, "the rest": 8}, "states_at_the_fermi_level_per_eV_per_atom_of_its_element": {"Ca 3d": 0.18, "Ni 3d": 0.66, "In 5s": 0.03, "In 5p": 0.25, "P 3p": 0.37}}, "ground_state": {"method": "r²SCAN", "program": "our DFT code", "energy_above_hull_meV_per_atom": 10, "magnetic_order": "antiferromagnetic", "kind_of_order_is_decided_in_this_method": false}, "notes_on_the_results": {"notes": ["Within 1.5 eV of the Fermi level the density of states, per eV and atom and averaged over about 0.1 eV, is highest (2.85) at the lower end of that range. Within 1.5 eV of the Fermi level it is lowest (0.26) at +1.30 eV.", "The remaining notes are on the crystal's structure and ground state.", "The magnetic order is undecided, since the lowest states are too close to rank with confidence. Only some starts reach its moments, and DFT often gives such a metal moments that the real one lacks, so this one's may not be real."]}, "run_times": {"this_property": ["Our DFT code, r²SCAN single point with density of states, 4 runs (26 atoms, 867-point k-mesh for the density of states, spin-polarised): from 9.8 min (243 k-points) to 14 min (588 k-points) on 16 vCPUs (Intel Xeon), summing to 47 min.", "Of these, the runs added for the analysis of the shells (methods run: r²SCAN) used 5.6 vCPU-hours.", "Of these, the runs added for the analysis of the Fermi level (methods run: r²SCAN) used 6.9 vCPU-hours.", "A calculation may also rest on runs that weren't added for it."]}}